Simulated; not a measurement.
{"formula": "NiHf2S4", "space_group": "Cm", "property": "Raman spectrum", "method": {"name": "harmonic modes at Γ, from force constants, Born charges and Raman tensors by perturbation theory in r²SCAN, with Placzek's formula for a powder's areas at 532 nm and 300 K, off resonance", "program": "The DFT code, with our own scripts for the modes, their symmetries and their areas", "known_error": "In our tests on 40 insulators, half of 110 measured Raman lines were met within 1.4%, and nine in ten within 7%."}, "notes": ["Strongest means of largest area. Widths aren't calculated, and a narrow line may stand taller.", "Only a few kinds of bond are examined in naming a mode's motion, so it may also stretch others.", "Polar modes are given at their transverse frequencies, with only the Raman area that is scattered within about 15 cm⁻¹ of those. Their longitudinal and oblique waves scatter at other frequencies, and are left out of the lines, the total and the shares.", "Stability away from Γ wasn't calculated.", "The values leave out spin–orbit coupling."], "caution": "Some of these results are doubtful; see the notes after them.", "structure": {"cell": {"a": 13.202, "b": 3.657, "c": 6.251, "beta": 118.33}, "sites": [["Ni", "2a", 0, 0, 0], ["Hf", "2a", 0.1776, 0, 0.5025], ["Hf", "2a", 0.6718, 0, 0.0093], ["S", "2a", 0.0508, 0, 0.7089], ["S", "2a", 0.3012, 0, 0.2972], ["S", "2a", 0.5464, 0, 0.2173], ["S", "2a", 0.8017, 0, 0.798]], "relaxed_in": "r²SCAN", "starting_structure": "a guess, made by putting other elements into another crystal's structure, and relaxing or resizing it with learned potentials"}, "values": {"lines_allowed_by_symmetry": 18, "strongest_line_cm-1": null, "strongest_line_percent_of_area": null, "strongest_line_efficiency_1e-9_per_cm_per_sr": null, "total_efficiency_1e-9_per_cm_per_sr": null, "lines": [{"frequency_cm-1": 83, "symmetry": "A′", "area_percent_of_strongest": null, "kinetic_energy_and_motion": "Hf 90%"}, {"frequency_cm-1": 92, "symmetry": "A″", "area_percent_of_strongest": null, "kinetic_energy_and_motion": "Hf 94%"}, {"frequency_cm-1": 118, "symmetry": "A″", "area_percent_of_strongest": null, "kinetic_energy_and_motion": "Ni 69%, Hf 19%"}, {"frequency_cm-1": 127, "symmetry": "A′", "area_percent_of_strongest": null, "kinetic_energy_and_motion": "Hf 64%, Ni 22%"}, {"frequency_cm-1": 141, "symmetry": "A′", "area_percent_of_strongest": null, "kinetic_energy_and_motion": "Ni 47%, Hf 44%"}, {"frequency_cm-1": 185, "symmetry": "A′", "area_percent_of_strongest": null, "kinetic_energy_and_motion": "Ni 82%, Hf 15%"}, {"frequency_cm-1": 197, "symmetry": "A″", "area_percent_of_strongest": null, "kinetic_energy_and_motion": "S 82%, Hf 16%"}, {"frequency_cm-1": 218, "symmetry": "A′", "area_percent_of_strongest": null, "kinetic_energy_and_motion": "S 82%"}, {"frequency_cm-1": 246, "symmetry": "A″", "area_percent_of_strongest": null, "kinetic_energy_and_motion": "S 94%"}, {"frequency_cm-1": 250, "symmetry": "A″", "area_percent_of_strongest": null, "kinetic_energy_and_motion": "S 99%"}, {"frequency_cm-1": 262, "symmetry": "A′", "area_percent_of_strongest": null, "kinetic_energy_and_motion": "S 89%"}, {"frequency_cm-1": 285, "symmetry": "A′", "area_percent_of_strongest": null, "kinetic_energy_and_motion": "S 88%"}, {"frequency_cm-1": 299, "symmetry": "A′", "area_percent_of_strongest": null, "kinetic_energy_and_motion": "S 85%"}, {"frequency_cm-1": 309, "symmetry": "A′", "area_percent_of_strongest": null, "kinetic_energy_and_motion": "S 95%"}, {"frequency_cm-1": 319, "symmetry": "A′", "area_percent_of_strongest": null, "kinetic_energy_and_motion": "S 92%"}, {"frequency_cm-1": 350, "symmetry": "A′", "area_percent_of_strongest": null, "kinetic_energy_and_motion": "S 93%; stretches Ni–S"}, {"frequency_cm-1": 367, "symmetry": "A″", "area_percent_of_strongest": null, "kinetic_energy_and_motion": "S 83%, Ni 16%; stretches Ni–S"}, {"frequency_cm-1": 382, "symmetry": "A′", "area_percent_of_strongest": null, "kinetic_energy_and_motion": "S 97%; stretches Ni–S"}], "optical_modes_by_where_symmetry_allows_them": {"Raman and infrared": "12A′ + 6A″"}, "mean_electronic_permittivity": null}, "ground_state": {"method": "r²SCAN", "program": "dft", "energy_above_hull_meV_per_atom": 13, "magnetic_order": "none"}, "notes_on_the_results": {"notes": ["In r²SCAN the crystal has almost no gap, so any laser would be in resonance.", "In r²SCAN the least direct gap is only 0.29 eV, under our limit of 0.3 eV, below which the response to a field may not be converged.", "In r²SCAN the least direct gap is only 0.29 eV, under our limit of 0.7 eV, below which a response of third order depends strongly on the gap, and may not be converged. So the lines' areas, the permittivity and any longitudinal frequency are unsettled, and nothing that rests on them counts as a value.", "By the unsettled areas, the line of largest area, at 185 cm⁻¹ and of symmetry A′, has an efficiency of 36254 × 10⁻⁹ per cm and steradian, and 29% of the area of all the transverse lines. Together, they have 127201 × 10⁻⁹ per cm and steradian.", "In the vibration at 185 cm⁻¹, with the largest move of an atom taken as 0.1 Å, the first-order changes of length include −0.02 to +0.10 Å for Ni–S (2.18 to 2.30 Å long, and changing most at 2.30) and −0.01 to +0.02 Å for Hf–S (2.51 to 2.62 Å long, and changing most at 2.62).", "For the three strongest lines by the unsettled areas, the sites with at least 15% of the kinetic energy are: Ni (82%) in the A′ line at 185 cm⁻¹; S3 (45%) and S1 (25%) in the A′ line at 299 cm⁻¹; S3 (61%) and S2 (21%) in the A′ line at 285 cm⁻¹. An element's sites are numbered in the structure's order.", "With a least direct gap of only 0.29 eV in r²SCAN, the Raman strengths are rough, and in our test a gap of 1.2 eV gave ZnO the wrong strongest line. They grow fast as a gap narrows, so any error in the gap shows in them, and a laser of 2.33 eV that is near the real gap, or above it, gives other strengths, by resonance.", "The remaining notes are on the crystal's structure and ground state.", "In r²SCAN, a gap as narrow as this crystal's is often half the real one, or less."]}, "run_times": {"this_property": ["r²SCAN DFPT Γ-point phonons with their ground state (7 atoms, 288 k-points): 40 s on 16 vCPUs (AMD EPYC).", "r²SCAN DFPT Γ-point phonons, permittivity and Born charges with their ground state (7 atoms, 288 k-points, further k-points of its own for the field's response): 92 s on 16 vCPUs (AMD EPYC).", "r²SCAN DFPT Raman tensors and χ⁽²⁾ with their ground state (7 atoms, 196 k-points, 1,008-point k-mesh for the density and further k-points of its own for the field's response): 12 min on 16 vCPUs (AMD EPYC).", "Together these used 3.7 vCPU-hours."]}}